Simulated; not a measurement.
{"property": "binding of a point defect to a dislocation", "host": "Cu", "host_structure": "fcc", "dislocation": "1/2⟨110⟩ 60° dislocation", "burgers_vector": "1/2⟨110⟩, 2.52 Å long", "line": "⟨110⟩", "glide_plane": "{111}", "defect": "Ru in place of Cu", "series": ["Substitutes for Cu, and its vacancy, at the 1/2⟨110⟩ 60° dislocation in Cu, by defect", "Ru in place of Cu at the dislocations of Cu, by dislocation", "Substitutional Ru at the 1/2⟨110⟩ 60° dislocation in fcc elements, by host"], "definition": "The defect's energy in the perfect crystal less that at its best place found at the core, each over the same cell without it, so that a positive value means attraction. The defect is defined by the atoms added and removed, and may take any shape.", "cell": "A periodic cell of 630 atoms, 7.6 Å long along the line, has two straight dislocations of opposite sign. Each lies 22 Å from the nearest other, and the cell was strained to cancel its mean normal stresses across the line, which leaves shear stresses of up to 0.9 GPa. Like dislocations repeat every 38 Å on a glide plane, which makes a split or spread core narrower than a lone one. One dislocation takes the defect.", "method": "Plane-wave PAW DFT in our DFT code, at 0 K, with no vibrations or spin–orbit coupling. Every run has a cutoff of 330 eV (the middle of its fade, and below the program's default for many elements), with our DFT code's larger frozen core for Cu, and Gaussian smearing of 0.25 eV. PBEsol relaxed the structures, at its own lattice. The values in r²SCAN and RPBE are single points on those, scaled to each one's own volume. Each supercell's energy follows our DFT code's search for lower electronic states, magnetic ones included. The reference is a perfect supercell of 243 atoms with the same length along the line. Forces are under 0.02 eV/Å, with the atoms over 10 Å across the line from the defect held, on a 1×1×2 k-mesh that is shifted by a quarter step. Half-shifted meshes of 2×3×8 and 3×3×8 in the two cells, run from the same moments with no new search, change PBEsol's binding by +0.06 eV, which is added to each method's value. They also decide between places within 0.08 eV.", "search": "At the core the learned potential PET-MAD made 42 relaxations, from unlike sites and from random leaps. DFT relaxed 4 structures: the lowest of those and some sites picked for their strain or bonding. The perfect crystal was searched likewise, with 1 in DFT.", "known_errors": "This kind of calculation narrowly missed its check against measurements. r²SCAN gave 9 of 13 bindings within a factor of 1.5 (median error 18%), while H in Al, N in Fe, O in Ta and Ag in Al were 36 to 70% too weak. Differences between like cases had 13 of 16 signs right, but a median error of 53%, where 50% was allowed. That covers only the hosts Al, Fe, Ni, Cu, Ag, Ta and W. In a test with embedded-atom potentials, this cell bound a vacancy 15% more strongly in Al and 26% more strongly in Cu than a cell over twice as wide. In 5 DFT repeats, a line at least half as long again changed the binding by 0.015 eV (3%) on average. In 11 random cases, a search twice as wide and from another seed changed none by over 0.03 eV (3%). On nine bindings in Al, Cu, Mo and W, eight of them in smaller cells, r²SCAN in VASP differed by 0.012 eV (2%) on average, and by at most 0.035 eV (9%). On 27 in Al, Nb and Ta it differed by 0.029 eV (4%) on average, and most for Fe, whose moments differed too: by 0.12 eV (14%) in Ta, and by 0.23 eV in Nb, where our DFT code found no binding. In 58 tests of r²SCAN, PBEsol and RPBE on small cells, these settings gave forces within 0.5% of those at 600 eV with the default cores.", "binding_energy_eV": {"PBEsol": 0.08, "r²SCAN": 0.07, "RPBE": 0.03}, "agreement": "At least one is within 0.03 eV of zero, so the sign is unsure. They span 0.05 eV, or 83% of their mean size.", "by_place": {"about": "PBEsol's binding at each unlike place that it relaxed, on the relaxations' mesh, plus the finer meshes' change of the best place's binding. So the other rows can be 0.1 eV off.", "columns": ["x from the core's middle (Å)", "y", "the clean site's volume (% over the crystal's)", "nearest atoms", "binding (eV)"], "rows": [[-3.2, 1.2, 5.9, "13 Cu at 2.49–2.91 Å", 0.08], [-0.9, 1.2, 4.6, "12 Cu at 2.49–2.68 Å", 0.05], [15.7, -0.4, -0.2, "12 Cu at 2.53–2.56 Å", 0.0, "between the dislocations"], [-3.3, -0.8, -2.9, "12 Cu at 2.45–3.06 Å", -0.18]]}, "structures_in_PBEsol": {"about": "Of the main states. Atoms are given in Å from the guest, with z along the line, and at the core y normal to {111}. The crystal's nearest neighbours are 2.52 Å apart. A Löwdin charge depends on its basis, and suits only a comparison of the two places.", "clean_core": {"atoms_unlike_the_crystal's_by_common_neighbour_analysis_in_2.52_ang_of_line": {"hcp": 6, "other": 5}}, "at_the_core": {"ang_from_the_core's_middle": 3.5, "side": "away from the extra half-plane (stretched)", "clean_site's_Voronoi_volume_percent_over_the_crystal's": 5.9, "nearest_atoms": "13 Cu at 2.49–2.91 Å", "ang_off_its_site": 0.03, "host_atoms_that_moved_over_0.3_bonds": 0, "Lowdin_charge_e": -0.49, "moment_added_to_the_cell_muB": 0.0, "atoms": ["Ru 0.00 0.00 0.00", "Cu -0.08 -2.15 1.24", "Cu -0.08 -2.14 -1.32", "Cu -0.79 2.09 -1.19", "Cu -0.02 0.00 -2.54", "Cu -0.01 0.01 2.54", "Cu 1.51 2.06 0.11", "Cu -0.78 2.08 1.34", "Cu -2.34 0.10 -1.26", "Cu 2.35 0.03 -1.25", "Cu -2.34 0.10 1.27", "Cu 2.34 0.03 1.27", "Cu 1.95 -2.07 -0.05", "Cu -2.12 -2.00 -0.03", "Cu 1.49 2.03 -2.42", "Cu 1.49 2.04 2.62", "Cu -3.06 2.16 0.07"]}, "in_the_perfect_crystal": {"nearest_atoms": "12 Cu at 2.54–2.55 Å", "ang_off_its_site": 0.0, "host_atoms_that_moved_over_0.3_bonds": 0, "Lowdin_charge_e": -0.52, "moment_added_to_the_cell_muB": 0.0, "atoms": ["Ru 0.00 0.00 0.00", "Cu 0.00 0.00 -2.54", "Cu 0.00 0.00 2.54", "Cu -2.20 0.00 -1.27", "Cu 2.21 0.00 1.27", "Cu -0.73 2.08 -1.27", "Cu -1.47 -2.08 0.00", "Cu 1.47 2.08 0.00", "Cu 0.74 -2.08 -1.27", "Cu -0.74 2.08 1.27", "Cu 0.73 -2.08 1.27", "Cu 2.21 0.00 -1.27", "Cu -2.21 0.00 1.27", "Cu -1.45 -2.06 -2.52", "Cu 1.46 2.06 -2.52", "Cu 1.46 2.06 2.52", "Cu -1.45 -2.06 2.52", "Cu -2.91 2.06 0.00", "Cu 2.91 -2.06 0.00"]}}, "run_times": ["PBEsol relaxation of the host alone in the dipole's cell, with a search for lower electronic states, in our DFT code (630 atoms): 127 s on one H100.", "a search of a defect's sites and shapes, with the learned potential PET-MAD, 2 runs (243 to 630 atoms): 160 to 218 s each on 16 vCPUs (AMD EPYC).", "PBEsol relaxation of the defect in the dipole's cell, with a search for lower electronic states, in our DFT code, 2 runs (630 atoms): 134 s each on one H100.", "PBEsol relaxation of the defect in the dipole's cell, with a search for lower electronic states, in our DFT code, 2 runs (630 atoms): 128 to 131 s each on one H200.", "PBEsol single point of the host alone in the dipole's cell, on a finer mesh, in our DFT code (630 atoms): 132 s on one H100.", "PBEsol single point of the defect in the dipole's cell, on a finer mesh, in our DFT code, 2 runs (630 atoms): 155 to 156 s each on one H100.", "r²SCAN single point of the defect in the dipole's cell, with a search for lower electronic states, in our DFT code (630 atoms): 255 s on one H100.", "r²SCAN single point of the host alone in the dipole's cell, with a search for lower electronic states, in our DFT code (630 atoms): 168 s on one H200.", "RPBE single point of the defect in the dipole's cell, with a search for lower electronic states, in our DFT code (630 atoms): 130 s on one H200.", "RPBE single point of the host alone in the dipole's cell, with a search for lower electronic states, in our DFT code (630 atoms): 108 s on one H200.", "PBEsol relaxation of the host alone in the perfect supercell, with a search for lower electronic states, in our DFT code (243 atoms): 452 s on 16 vCPUs (AMD EPYC).", "PBEsol relaxation of the defect in the perfect supercell, with a search for lower electronic states, in our DFT code (243 atoms): 847 s on 16 vCPUs (AMD EPYC).", "PBEsol single point of the host alone in the perfect supercell, on a finer mesh, in our DFT code (243 atoms): 25 s on one H100.", "PBEsol single point of the defect in the perfect supercell, on a finer mesh, in our DFT code (243 atoms): 26 s on one H100.", "r²SCAN single point of the defect in the perfect supercell, with a search for lower electronic states, in our DFT code (243 atoms): 1,550 s on 16 vCPUs (AMD EPYC).", "r²SCAN single point of the host alone in the perfect supercell, with a search for lower electronic states, in our DFT code (243 atoms): 711 s on 16 vCPUs (AMD EPYC).", "RPBE single point of the defect in the perfect supercell, with a search for lower electronic states, in our DFT code (243 atoms): 975 s on 16 vCPUs (AMD EPYC).", "RPBE single point of the host alone in the perfect supercell, with a search for lower electronic states, in our DFT code (243 atoms): 420 s on 16 vCPUs (AMD EPYC)."]}